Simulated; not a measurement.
{"formula": "MnTi4S8", "space_group": "C2/m", "property": "orbital make-up of the electronic states", "method": {"name": "r²SCAN, with Löwdin's projections of the states", "program": "our DFT code", "known_error": "In our tests on 61 crystals, our DFT code and VASP agreed within 0.05 eV on a centre and 1 point on a share nine times in ten, but another choice of orbitals often changes a share by 10 to 60% of itself, and typically moves a centre by 0.1 eV, or by 0.3 for an early metal's d and 0.7 for a metal's p."}, "notes": ["Our DFT code projects the states on free atoms' orbitals, made orthogonal by Löwdin's method, and our own script averages over energy, so counts and shares are approximate.", "A shell's centre is the mean energy of the middle 80% of its filled states, over all its element's atoms, and its marks are the means around their 10% and 90% points. Its count includes its share of the bonds, so a formally empty shell has one too.", "Energies are from the Fermi level, and states are counted down to −12 eV, or −17 for Ti 3d and S 3p. A shell may have gaps between its marks, so its centre is a mean and needn't be a level. Weight in a distant band can pull a mark far out, and the centre too.", "Densities of states are of both spins, and are converged to about 5%, except beside narrow peaks and in dips. Those at the Fermi level are averaged over about 0.1 eV, so beside a steep edge they take in its tail.", "The rest of the states lies in shells that aren't named, such as most elements' outer s, or in no orbital, as between the atoms. Most metals' empty p shells aren't projected on, so their neighbours' counts and shares take in part of that weight.", "The remaining notes are on the crystal's structure and ground state.", "Without a U, r²SCAN can turn an insulating sulfide or selenide with moments into a metal, as r²SCAN did GaV₄S₈ in our tests, though most such metals had no gap in HSE06 either.", "r²SCAN can give a metal moments that are too large, or that the real one lacks, and can choose the wrong order."], "caution": "The crystal's structure or ground state is in some doubt; see the notes after the results.", "values": {"filled_shells": {"Mn 3d": {"electrons_per_atom": 5.3, "centre_eV": -3.43, "lower_mark_eV": -5.2, "upper_mark_eV": -1.3}, "Ti 3d": {"electrons_per_atom": 2.7, "centre_eV": -3.46, "lower_mark_eV": null, "upper_mark_eV": -0.5}, "S 3p": {"electrons_per_atom": 4.6, "centre_eV": -3.79, "lower_mark_eV": -5.6, "upper_mark_eV": -1.9}}, "states_at_the_fermi_level_per_eV_per_atom": 0.35, "mean_states_per_eV_per_atom_in_ranges_from_the_fermi_level": {"−1.5 to 0 eV": 0.23, "−0.3 to 0 eV": 0.3, "0 to 0.3 eV": 0.51, "0 to 1.5 eV": 0.86}, "shares_at_the_fermi_level_percent": {"Ti 3d": 79, "S 3p": 13, "Mn 3d": 4, "the rest": 4}, "states_at_the_fermi_level_per_eV_per_atom_of_its_element": {"Mn 3d": 0.16, "Ti 3d": 0.89, "S 3p": 0.074}}, "structure": {"cell": {"a": 11.897, "b": 6.875, "c": 8.363, "beta": 134.78}, "sites": [["Mn", "2a", 0, 0, 0], ["Ti", "4h", 0, 0.2594, 0.5], ["Ti", "4i", 0.2585, 0, 0.0061], ["S", "4i", 0.031, 0, 0.3302], ["S", "4i", 0.4617, 0, 0.6664], ["S", "8j", 0.2132, 0.2478, 0.1691]], "relaxed_in": "r²SCAN", "starting_structure": "a guess, made by putting other elements into another crystal's structure, and relaxing or resizing it with learned potentials"}, "ground_state": {"method": "r²SCAN", "program": "our DFT code", "energy_above_hull_meV_per_atom": 0, "magnetic_order": "ferrimagnetic", "kind_of_order_is_decided_in_this_method": false}, "notes_on_the_results": {"notes": ["Part of Ti 3d lies far down, among the s bands, which pull its lower mark down to −8.3 eV, so that isn't given as a value.", "Within 1.5 eV of the Fermi level the density of states, per eV and atom and averaged over about 0.1 eV, is highest (1.43) at the upper end of that range. Within 1.5 eV of the Fermi level it is lowest (0.11) at −0.65 eV.", "The remaining notes are on the crystal's structure and ground state.", "The magnetic order is undecided, since the lowest states are too close to rank with confidence."]}, "run_times": {"this_property": ["Our DFT code, r²SCAN single point with density of states (13 atoms, 7×7×7 k-mesh, 13×13×13 k-mesh for the density of states, spin-polarised): 2.1 min on 16 vCPUs (AMD EPYC)."]}}